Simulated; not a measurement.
{"series": "Local modes of Si on a site of Zr paired with another defect, in monoclinic ZrO₂", "what_changes": "the partner, with the pair's charge", "about": "These values are gathered from the members' own records, and the series may have further members that aren't given here. A pair of members is compared in the methods that have both. The methods disagree on it if two put it in opposite orders, each by more than any stated margin, and it's otherwise too close to tell if one is within that margin. Signs are counted likewise. A percentage is null where the mean size is within the margin. Agreement between methods doesn't show that they're right.", "quantities": [{"quantity": "the harmonic wavenumber of the highest local vibrational mode of the defect's light atoms and their neighbours, in cm⁻¹", "methods_and_checks": ["Plane-wave PAW DFT in VASP, by finite displacements, in cells of 64 to 224 sites. Each method relaxes the defect itself, on one fixed lattice. A mode counts as local only outside the host's phonon bands, so a defect with none may still vibrate faster than one whose mode lies in a gap between them. Another method's value is for the mode that is highest in r²SCAN, though it may not be that method's own highest. It's r²SCAN's value times their ratio, which may be from a smaller cell or fewer k-points. A small v is a vacancy. For modes of heavier atoms, r²SCAN passed a check against 45 measured lines in semiconductors, with none in an oxide. It found no mode for one. Its harmonic values of the rest were 2.0% off on average and 9% at worst, and its changes between defects in one host were 8% off, with the right sign in 269 of the 270 that were over 3%. HSE06 was about 2% off, and PBEsol and RPBE 3 to 4% too low."], "members": [{"member": "Si_Zr–v_O(+2)", "note": "In r²SCAN it lies 5% above the host's phonon bands, but so near them that the longest longitudinal optical waves, which the cell lacks, may reach it. The light atom with the largest share is Si (20%), which is nearest to O at 1.66 Å and O at 1.67 Å.", "r²SCAN": 848.0, "HSE06": 852.0, "PBEsol": 816.0, "RPBE": 825.0}, {"member": "Si_Zr–v_O(-1)", "note": "In r²SCAN no such mode was found."}, {"member": "Si_Zr–v_O(0)", "note": "In r²SCAN no such mode was found."}, {"member": "Si_Zr–v_Zr(-4)", "note": "In r²SCAN it lies 34% above the host's phonon bands. The light atom with the largest share is Si (37%), which is nearest to O at 1.58 Å and O at 1.58 Å.", "r²SCAN": 1078.0, "HSE06": 1086.0, "PBEsol": 1052.0, "RPBE": 1052.0}, {"member": "N_O–Si_Zr(-1)", "note": "In r²SCAN it lies 8% above the host's phonon bands. The light atom with the largest share is Si (28%), which is nearest to O at 1.65 Å and O at 1.67 Å.", "r²SCAN": 868.0, "HSE06": 876.0, "PBEsol": 838.0, "RPBE": 839.0}, {"member": "Si_Zr–O_i(-2)", "note": "In r²SCAN it lies 20% above the host's phonon bands. The light atom with the largest share is Si (18%), which is nearest to O at 1.63 Å and O at 1.65 Å.", "r²SCAN": 966.0, "HSE06": 967.0, "PBEsol": 932.0, "RPBE": 944.0}, {"member": "F_O–Si_Zr(+1)", "note": "In r²SCAN no such mode was found."}, {"member": "F_O–Si_Zr(-1)", "note": "In r²SCAN no such mode was found."}, {"member": "Si_Zr–F_i(-1)", "note": "In r²SCAN it lies 32% above the host's phonon bands. The light atom with the largest share is Si (46%), which is nearest to F at 1.54 Å and O at 1.59 Å.", "r²SCAN": 1066.0, "HSE06": 1075.0, "PBEsol": 1038.0, "RPBE": 1042.0}, {"member": "Mg_Zr–Si_Zr(-2)", "note": "In r²SCAN it lies 14% above the host's phonon bands. The light atom with the largest share is Si (36%), which is nearest to O at 1.64 Å and O at 1.64 Å. Its form may be metastable in r²SCAN.", "r²SCAN": 915.0, "HSE06": 929.0, "PBEsol": 888.0, "RPBE": 885.0}, {"member": "Al_Zr–Si_Zr(-1)", "note": "In r²SCAN it lies 11% above the host's phonon bands. The light atom with the largest share is Si (35%), which is nearest to O at 1.65 Å and O at 1.66 Å.", "r²SCAN": 895.0, "HSE06": 905.0, "PBEsol": 866.0, "RPBE": 866.0}, {"member": "Si_Zr–Si_Zr(+1)", "note": "In r²SCAN it lies 14% above the host's phonon bands. The light atom with the largest share is Si (33%), which is nearest to O at 1.63 Å and O at 1.65 Å.", "r²SCAN": 920.0, "HSE06": 932.0, "PBEsol": 890.0, "RPBE": 898.0}, {"member": "Si_Zr–Si_Zr(0)", "note": "In r²SCAN it lies 13% above the host's phonon bands. The light atom with the largest share is Si (43%), which is nearest to O at 1.65 Å and O at 1.65 Å.", "r²SCAN": 907.0, "HSE06": 931.0, "PBEsol": 880.0, "RPBE": 865.0}, {"member": "Cl_O–Si_Zr(+1)", "note": "In r²SCAN no such mode was found."}, {"member": "Cl_O–Si_Zr(-1)", "note": "In r²SCAN it lies 2% above the host's phonon bands, but so near them that the longest longitudinal optical waves, which the cell lacks, may reach it. The light atom with the largest share is Si (20%), which is nearest to O at 1.68 Å and O at 1.71 Å.", "r²SCAN": 825.0, "HSE06": 827.0, "PBEsol": 791.0, "RPBE": 801.0}, {"member": "Ca_Zr–Si_Zr(-2)", "note": "In r²SCAN it lies 21% above the host's phonon bands. The light atom with the largest share is Si (19%), which is nearest to O at 1.62 Å and O at 1.66 Å.", "r²SCAN": 977.0, "HSE06": 978.0, "PBEsol": 946.0, "RPBE": 956.0}, {"member": "Sc_Zr–Si_Zr(-1)", "note": "In r²SCAN it lies 12% above the host's phonon bands. The light atom with the largest share is Si (35%), which is nearest to O at 1.64 Å and O at 1.65 Å.", "r²SCAN": 902.0, "HSE06": 916.0, "PBEsol": 874.0, "RPBE": 865.0}, {"member": "Si_Zr–Ti_Zr(0)", "note": "In r²SCAN it lies 13% above the host's phonon bands. The light atom with the largest share is Si (36%), which is nearest to O at 1.64 Å and O at 1.66 Å. Its form may be metastable in r²SCAN.", "r²SCAN": 910.0, "HSE06": 925.0, "PBEsol": 881.0, "RPBE": 876.0}, {"member": "Ga_Zr–Si_Zr(-1)", "note": "In r²SCAN it lies 10% above the host's phonon bands. The light atom with the largest share is Si (35%), which is nearest to O at 1.65 Å and O at 1.65 Å.", "r²SCAN": 888.0, "HSE06": 899.0, "PBEsol": 860.0, "RPBE": 860.0}, {"member": "Ge_Zr–Si_Zr(+1)", "note": "In r²SCAN it lies 17% above the host's phonon bands. The light atom with the largest share is Si (25%), which is nearest to O at 1.63 Å and O at 1.64 Å.", "r²SCAN": 947.0, "HSE06": 953.0, "PBEsol": 904.0, "RPBE": 914.0}, {"member": "Ge_Zr–Si_Zr(-2)", "note": "In r²SCAN it lies 14% above the host's phonon bands. The light atom with the largest share is Si (39%), which is nearest to O at 1.63 Å and O at 1.63 Å. Its form may be metastable in r²SCAN.", "r²SCAN": 921.0, "HSE06": 937.0, "PBEsol": 894.0, "RPBE": 895.0}, {"member": "Ge_Zr–Si_Zr(0)", "note": "In r²SCAN it lies 16% above the host's phonon bands. The light atom with the largest share is Si (20%), which is nearest to O at 1.64 Å and O at 1.65 Å.", "r²SCAN": 939.0, "HSE06": 940.0, "PBEsol": 902.0, "RPBE": 914.0}, {"member": "Si_Zr–Sr_Zr(-2)", "note": "In r²SCAN it lies 22% above the host's phonon bands. The light atom with the largest share is Si (39%), which is nearest to O at 1.61 Å and O at 1.63 Å. Its form may be metastable in r²SCAN.", "r²SCAN": 985.0, "HSE06": 992.0, "PBEsol": 955.0, "RPBE": 965.0}, {"member": "Si_Zr–Y_Zr(-1)", "note": "In r²SCAN it lies 14% above the host's phonon bands. The light atom with the largest share is Si (39%), which is nearest to O at 1.64 Å and O at 1.64 Å.", "r²SCAN": 919.0, "HSE06": 929.0, "PBEsol": 888.0, "RPBE": 892.0}, {"member": "Nb_Zr–Si_Zr(+1)", "note": "In r²SCAN it lies 17% above the host's phonon bands. The light atom with the largest share is Si (20%), which is nearest to O at 1.64 Å and O at 1.65 Å.", "r²SCAN": 941.0, "HSE06": 941.0, "PBEsol": 907.0, "RPBE": 919.0}, {"member": "Nb_Zr–Si_Zr(-1)", "note": "In r²SCAN it lies 17% above the host's phonon bands. The light atom with the largest share is Si (18%), which is nearest to O at 1.64 Å and O at 1.65 Å.", "r²SCAN": 943.0, "HSE06": 946.0, "PBEsol": 897.0, "RPBE": 910.0}, {"member": "Nb_Zr–Si_Zr(0)", "note": "In r²SCAN it lies 17% above the host's phonon bands. The light atom with the largest share is Si (20%), which is nearest to O at 1.64 Å and O at 1.65 Å.", "r²SCAN": 947.0, "HSE06": 949.0, "PBEsol": 908.0, "RPBE": 920.0}, {"member": "La_Zr–Si_Zr(-1)", "note": "In r²SCAN it lies 18% above the host's phonon bands. The light atom with the largest share is Si (19%), which is nearest to O at 1.62 Å and O at 1.65 Å.", "r²SCAN": 955.0, "HSE06": 958.0, "PBEsol": 923.0, "RPBE": 933.0}, {"member": "Hf_Zr–Si_Zr(-1)", "note": "In r²SCAN it lies 8% above the host's phonon bands. The light atom with the largest share is Si (18%), which is nearest to O at 1.66 Å and O at 1.66 Å.", "r²SCAN": 869.0, "HSE06": 874.0, "PBEsol": 819.0, "RPBE": 828.0}, {"member": "Hf_Zr–Si_Zr(0)", "note": "In r²SCAN it lies 12% above the host's phonon bands. The light atom with the largest share is Si (31%), which is nearest to O at 1.64 Å and O at 1.66 Å. Its form may be metastable in r²SCAN.", "r²SCAN": 905.0, "HSE06": 919.0, "PBEsol": 874.0, "RPBE": 861.0}, {"member": "Si_Zr–Ta_Zr(+1)", "note": "In r²SCAN it lies 17% above the host's phonon bands. The light atom with the largest share is Si (20%), which is nearest to O at 1.64 Å and O at 1.65 Å.", "r²SCAN": 941.0, "HSE06": 941.0, "PBEsol": 906.0, "RPBE": 918.0}, {"member": "Si_Zr–Ta_Zr(-1)", "note": "In r²SCAN no such mode was found."}], "agreement": {"margin": 10.0, "all methods": {"on_each_member's_sign": {"agree": 26, "disagree": 0}, "on_each_pair's_order": {"agree": 260, "disagree": 0, "too_close_to_tell": 65}}, "HSE06 against r²SCAN": {"on_each_member's_sign": {"agree": 26, "disagree": 0}, "on_each_pair's_order": {"agree": 271, "disagree": 0, "too_close_to_tell": 54}, "mean_difference": 7.69, "mean_absolute_difference_as_percent_of_the_mean_size": 0.8, "mean_absolute_difference_in_changes_between_members_as_percent_of_their_mean_size": 11.4}, "PBEsol against r²SCAN": {"on_each_member's_sign": {"agree": 26, "disagree": 0}, "on_each_pair's_order": {"agree": 276, "disagree": 0, "too_close_to_tell": 49}, "mean_difference": -32.6, "mean_absolute_difference_as_percent_of_the_mean_size": 3.5, "mean_absolute_difference_in_changes_between_members_as_percent_of_their_mean_size": 10.4}, "RPBE against r²SCAN": {"on_each_member's_sign": {"agree": 26, "disagree": 0}, "on_each_pair's_order": {"agree": 279, "disagree": 0, "too_close_to_tell": 46}, "mean_difference": -28.2, "mean_absolute_difference_as_percent_of_the_mean_size": 3.0, "mean_absolute_difference_in_changes_between_members_as_percent_of_their_mean_size": 12.3}}}]}